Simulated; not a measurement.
{"formula": "LaPt2Sb2", "space_group": "P2_1/m", "property": "surface energy and work function", "of": {"face": "(0 1 0)", "termination": "LaPt2Sb2, with LaPt2Sb2 at 2.34 Å beneath it as cut"}, "method": {"name": "r²SCAN on a slab", "program": "dft"}, "notes": ["The cut breaks 12.2 La–Pt (3.45 to 3.66 Å), 12.2 La–Sb (3.45 to 3.66 Å), 8.1 Pt–Sb (2.67 to 2.70 Å) and 2.0 Pt–Pt (2.95 Å) bonds per nm², for the two new faces together.", "The slab is bare and stoichiometric. A learned potential (PET-OMat) chose its cut and starting positions, from which r²SCAN relaxed it.", "The values leave out spin–orbit coupling."], "caution": "Some of these results are doubtful; see the notes after them.", "values": {"surface_energy_J_per_m2": null, "work_function_eV": null}, "structure": {"cell": {"a": 4.781, "b": 4.685, "c": 10.278, "beta": 91.2}, "sites": [["La", "2e", 0.2355, 0.25, 0.2397], ["Pt", "2e", 0.2517, 0.25, 0.6218], ["Pt", "2e", 0.814, 0.25, 0.0066], ["Sb", "2e", 0.3038, 0.25, 0.8764], ["Sb", "2e", 0.7485, 0.25, 0.5024]], "relaxed_in": "r²SCAN", "starting_structure": "a guess, made by putting other elements into another crystal's structure, and relaxing or resizing it with learned potentials", "slab": {"atoms": 30, "thickness_A": 14.1, "surface_cell": {"a": 4.78, "b": 10.28, "gamma": 91.2}}}, "ground_state": {"method": "r²SCAN", "program": "dft", "energy_above_hull_meV_per_atom": 8, "magnetic_order": "none"}, "notes_on_the_results": {"notes": ["More than 3.5 Å below the face, neighbouring atoms move 0.9 Å against each other as the slab relaxes, so it may no longer be a piece of this crystal. So its figures are unreliable, and none is given as a value.", "The remaining notes are on the crystal's structure and ground state.", "Learned potentials relaxed some other structures of this formula and put them higher, and DFT didn't calculate them, so one may still be lower."], "on_the_method": {"known_error": "None applies, since it gives no value."}}, "run_times": {"this_property": ["The learned potential PET-OMat, first guess at the structure, which DFT may not use (10 atoms): 13 s on 4 vCPUs (AMD EPYC).", "The learned potential PET-OMat, screening and relaxations of candidate slabs, 3 runs (at most 112 atoms): from 35 s (1 face) to 4.7 min (14 faces) on 16 vCPUs, summing to 6.1 min.", "r²SCAN relaxation in a fixed cell, 4 runs (cell with vacuum): from 33 s (20 atoms, 64 k-points, 5 steps) to 5.2 min (40 atoms, 32 k-points, 12 steps) on 16 vCPUs, summing to 9.7 min.", "r²SCAN single point, 8 runs: from 17 s (10 atoms, 1,008 k-points) to 3.3 min (40 atoms, 72 k-points, cell with vacuum) on 16 vCPUs, summing to 7.8 min.", "Together these used 6.3 vCPU-hours.", "These runs were for 4 cuts of its faces together."]}}